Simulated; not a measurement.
{"material": "I4/mmm MoSi₂(001) on Aea2 Si₂CN₄(100)", "family": "metals on semiconductors and insulators", "design": {"substrate": "Si2CN4", "film": "MoSi2", "fit": 1}, "method": "One abrupt interface between two stoichiometric slabs in vacuum, at 0 K, with the film strained to the substrate. Indices are on the axes of each space group's standard setting. Each crystal was relaxed beforehand in r²SCAN+rVV10 in VASP. The learned potential PET-MAD ranked its faces and endings, and with D3 chose the arrangement, and but for magnetic metals and some other magnets set the film's thinning and inner displacements and each slab's far face, which DFT holds as they are. r²SCAN+rVV10 in our DFT code (PAW, 480 eV, dipole correction) relaxed up to 6 Å on each side of the interface, and the same atoms of each slab alone, for up to three pairs of endings. The values are those of the pair with the highest work of separation less the cost of its two cuts, which is the potential's less what the bare slabs gain in DFT. Band edges are those of the unstrained bulk crystals in HSE06, plus any spin–orbit shift from r²SCAN in VASP, lined up by the atoms' potentials in each slab's middle, and followed to the interface along any field there.", "check_against_measurements": {"summary": "The barriers were compared with published measurements on 249 pairs, whatever face was measured and with a pair's two barriers related by its measured gap, and were 0.45 eV off for electrons and 0.53 for holes (root mean square), with the largest misses on wide gaps. Their differences between two substrates under one metal beat predicting none, though for electrons only narrowly without the gaps of over 5 eV, but those between two metals on one substrate didn't: they were 0.44 eV off against 0.38, though 70% of those measured at 0.2 eV or more had the right sign. The works were compared with those of 62 pairs, mostly from liquid drops on ceramics or glass and then raised by 28% (the median by which the solid metals' calculated surface energies exceed their liquids' measured surface tensions), and were 0.76 J/m² too high on average, most of all on nitrides, SiC and diamond, and their differences were worse than predicting none (1.04 against 0.54 J/m²). The dipole is unchecked. Where two metals' barriers were calculated to differ by 0.65 eV or more, the measured difference was typically a third of that, so a ranking of metals is the calculation's, and may not hold in real contacts. The 25 electron barriers that were calculated at 0.6 eV or less, with 1.5 eV or more for holes, were 0.5 eV too low on average. About a fifth of the library was added after this comparison: most of its magnets, ordered alloys and semimetals, every crystal of over 24 atoms, and those with Pr, Nd or a noble gas. Eleven electron barriers with those metals, seven of them Cr's, were then 0.77 eV off, or 0.43 without Cr on BN, which was 2.2 eV too low. Three more were stopped unfinished.", "properties": {"electron barrier": {"bar": "missed, with an error in a change of substrate of 0.63 eV, against a bar of 0.40 and 1.31 for predicting no change", "least_change_taken_as_resolved": "0.65 eV"}, "hole barrier": {"bar": "missed, with an error in a change of substrate of 0.80 eV, against a bar of 0.40 and 1.71 for predicting no change", "least_change_taken_as_resolved": "0.8 eV"}}, "failed": {"a barrier's change between two metals on one substrate": "an error of 0.44 eV, against a bar of 0.40 and 0.38 for predicting no change", "work of separation": "an error in a change of 1.04 J/m², against a bar of 0.45 and 0.54 for predicting no change"}}, "known_limit": "Against measurements of liquid metals on crystals with a gap, this method's works of separation did worse than predicting no change. They are those of ideal, clean faces, and can be many times the measured ones, above all on diamond, SiC and nitrides. Our DFT code often warns that a k-mesh, which is shifted off Γ, lacks the crystal's symmetry. For 107 bulk crystals with that warning, the HSE06 gaps were within 0.1 eV of VASP's. Its effect on the slabs is untested.", "warnings": ["Nothing tests how far the two crystals would react in time, or whether this interface could be grown. Other faces, endings or oxygen contents can give very different values."], "substrate": {"formula": "Si2CN4", "space_group": "Aea2", "lattice_lengths_A": [5.447, 13.937, 4.835], "face": "(100)", "cells_in_the_ending": 1, "outer_planes_before_relaxing": "SiN, CN₂ at 0.7 Å, SiN at 1.3 Å, SiN at 2.8 Å", "on_the_relaxed_bare_face": "each element's outermost atom lies at a depth of 0.0 Å for N, 0.4 Å for C and 0.5 Å for Si", "hse06_gap_eV": 5.77, "r2scan_rvv10_gap_without_spin_orbit_coupling_eV": 4.9, "spin_orbit_coupling_included": false, "bare_ionisation_energy_eV": 7.69, "bare_electron_affinity_eV": 1.92}, "film": {"formula": "MoSi2", "space_group": "I4/mmm", "lattice_lengths_A": [3.198, 3.198, 7.817], "face": "(001)", "cells_in_the_ending": 1, "outer_planes_before_relaxing": "Si, Mo at 1.3 Å, Si at 2.6 Å", "on_the_relaxed_bare_face": "each element's outermost atom lies at a depth of 0.0 Å for Si and 1.2 Å for Mo", "note": "The lattice lengths are the unstrained crystal's, and the bare levels the strained film's.", "bare_work_function_eV": 4.6}, "fit": "10 cells of MoSi₂(001) on 3 of Si₂CN₄(100), with [130] along [01-3], in 101.1 Å² and 237 atoms; the film is strained by +1.4% and −2.5% in the plane and +0.6% along its normal", "values": {"electron_barrier_eV": 2.98, "hole_barrier_eV": 2.79, "work_of_separation_J_per_m2": 1.66, "shortest_distance_across_A": 1.74, "interface_dipole_eV": -0.3}, "standard_errors": {}, "definitions": {"electron_barrier_eV": "The substrate's conduction edge less the Fermi level.", "hole_barrier_eV": "The Fermi level less the substrate's valence edge.", "work_of_separation_J_per_m2": "The energy to part the interface into two relaxed slabs, with the film still strained.", "shortest_distance_across_A": "The shortest distance between an atom of the substrate and one of the film.", "interface_dipole_eV": "How far joining raises the film's levels against the substrate's, from where a common vacuum level puts them."}, "search": ["the learned potential PET-MAD, with D3's dispersion, relaxed 32 placings, and has a work of separation of 1.65 J/m² for this one", "Si₂CN₄ ends, before relaxing and in one cell of its face, in SiN, CN₂ at 0.7 Å, SiN at 1.3 Å, SiN at 2.8 Å", "MoSi₂ ends, before relaxing and in one cell of its face, in Si, Mo at 1.3 Å, Si at 2.6 Å"], "other_endings": [], "bonding": "shortest distance across 1.74 Å (Si–N, the film's atom first); contacts within 1.17 times their covalent radii and 0.7 Å of both atoms' shortest: Si–N 4.0 per nm² at 1.74–1.91 Å, Si–Si 2.0 per nm² at 2.29–2.30 Å, Mo–Si 1.0 per nm² at 2.59 Å", "structure": {"cell_A": [[7.253, 6.968, 0.0], [-7.253, 6.968, 0.0], [0.0, 0.0, 43.2]], "symbols": "N Si N C N Si N N Si N C N Si N N Si N C N Si N N Si N C N Si N N Si N C N Si N N Si N C N Si N N Si N C N Si N N Si N C N Si N N Si N C N Si N N Si N C N Si N N Si N C N Si N N Si N C N Si N N Si N C N Si N N Si N C N Si N N Si N C N Si N N Si N C N Si N N Si N C N Si N N Si N C N Si N N Si N C N Si N N Si N C N Si N N Si N C N Si N Si Mo Si Si Mo Si Si Mo Si Si Mo Si Si Mo Si Si Mo Si Si Mo Si Si Mo Si Si Mo Si Si Mo Si Si Mo Si Si Mo Si Si Mo Si Si Mo Si Si Mo Si Si Mo Si Si Mo Si Si Mo Si Si Mo Si Si Mo Si Si Mo Si Si Mo Si Si Mo Si Si Mo Si Si Mo Si Si Mo Si Si Mo Si Si Mo Si Si Mo Si Si Mo Si", "substrate_atoms": 147, "positions_from_the_learned_potential_A": [[1.68, 9.65, 6.79], [0.19, 9.3, 7.28], [-0.53, 7.8, 7.21], [-0.29, 6.6, 7.24], [-4.99, 5.42, 7.27], [2.4, 10.76, 7.8], [-0.75, 10.46, 8.08], [1.68, 10.71, 9.42], [0.0, 11.07, 9.54], [-0.27, 12.73, 9.72], [2.2, 6.93, 10.02], [2.19, 8.1, 10.31], [2.42, 9.76, 10.65], [-0.75, 10.16, 10.8], [1.68, 10.14, 12.16], [0.01, 9.78, 12.31], [-0.27, 8.16, 12.7], [-0.24, 6.97, 12.84], [-5.11, 5.77, 12.98], [2.42, 11.12, 13.36], [-0.74, 10.77, 13.52], [1.68, 10.77, 14.88], [0.01, 11.12, 15.03], [-0.27, 12.74, 15.42], [2.18, 6.97, 15.56], [2.14, 8.16, 15.7], [2.42, 9.78, 16.09], [-0.74, 10.14, 16.24], [1.68, 10.14, 17.6], [0.01, 9.78, 17.76], [-0.27, 8.16, 18.14], [-0.24, 6.97, 18.28], [-5.11, 5.77, 18.42], [2.42, 11.12, 18.81], [-0.74, 10.77, 18.96], [1.67, 10.75, 20.31], [-0.01, 11.06, 20.49], [-0.3, 12.66, 21.01], [2.2, 6.92, 20.99], [2.21, 8.12, 21.04], [2.42, 9.74, 21.46], [-0.75, 10.04, 21.67], [1.64, 10.11, 22.96], [0.04, 9.56, 23.12], [0.0, 7.84, 23.26], [-0.24, 6.67, 23.4], [-4.33, 5.66, 23.39], [2.63, 11.03, 24.05], [-0.77, 10.22, 24.46], [-3.15, 9.65, 6.79], [-4.64, 9.3, 7.28], [-5.37, 7.8, 7.21], [-5.12, 6.6, 7.24], [4.68, 5.42, 7.27], [-2.44, 10.76, 7.8], [1.66, 3.5, 8.08], [-3.16, 10.71, 9.42], [2.42, 4.1, 9.54], [2.15, 5.76, 9.72], [-2.63, 6.93, 10.02], [-2.65, 8.1, 10.31], [-2.41, 9.76, 10.65], [1.67, 3.19, 10.8], [-3.15, 10.14, 12.16], [2.42, 2.82, 12.31], [-5.11, 8.16, 12.7], [-5.08, 6.97, 12.84], [4.56, 5.77, 12.98], [-2.41, 11.12, 13.36], [1.68, 3.8, 13.52], [-3.15, 10.77, 14.88], [2.42, 4.15, 15.03], [2.14, 5.77, 15.42], [-2.66, 6.97, 15.56], [-2.69, 8.16, 15.7], [-2.41, 9.78, 16.09], [1.68, 3.17, 16.24], [-3.15, 10.14, 17.6], [2.42, 2.82, 17.76], [-5.11, 8.16, 18.14], [-5.08, 6.97, 18.28], [4.56, 5.77, 18.42], [-2.41, 11.12, 18.81], [1.68, 3.8, 18.96], [-3.15, 10.75, 20.34], [2.42, 4.12, 20.49], [2.14, 5.72, 20.96], [-2.66, 6.95, 21.03], [-2.75, 8.13, 21.28], [-2.44, 9.77, 21.57], [1.69, 3.08, 21.67], [-3.18, 10.18, 23.11], [2.42, 2.76, 23.2], [-4.97, 8.01, 23.48], [-4.65, 6.84, 23.43], [5.06, 5.68, 24.35], [-2.39, 10.81, 24.53], [1.64, 3.78, 24.36], [-0.73, 2.68, 6.79], [-2.22, 2.33, 7.28], [4.3, 7.8, 7.21], [4.55, 6.6, 7.24], [-0.15, 5.42, 7.27], [-0.02, 3.79, 7.8], [-3.17, 3.5, 8.08], [-0.74, 3.74, 9.42], [-2.42, 4.1, 9.54], [-2.69, 5.76, 9.72], [7.04, 6.93, 10.02], [-0.23, 1.13, 10.31], [0.0, 2.79, 10.65], [-3.16, 3.19, 10.8], [-0.74, 3.17, 12.16], [-2.41, 2.82, 12.31], [4.56, 8.16, 12.7], [4.59, 6.97, 12.84], [-0.27, 5.77, 12.98], [0.01, 4.15, 13.36], [-3.15, 3.8, 13.52], [-0.74, 3.8, 14.88], [-2.41, 4.15, 15.03], [-2.69, 5.77, 15.42], [7.01, 6.97, 15.56], [-0.27, 1.2, 15.7], [0.01, 2.82, 16.09], [-3.15, 3.17, 16.24], [-0.74, 3.17, 17.6], [-2.41, 2.82, 17.76], [4.56, 8.16, 18.14], [4.59, 6.97, 18.28], [-0.27, 5.77, 18.42], [0.01, 4.15, 18.81], [-3.15, 3.8, 18.96], [-0.72, 3.78, 20.33], [-2.39, 4.15, 20.47], [-2.63, 5.78, 20.81], [7.06, 6.88, 20.91], [-0.15, 1.11, 20.83], [0.04, 2.68, 21.41], [-3.16, 3.13, 21.65], [-0.73, 2.81, 22.96], [-2.4, 2.41, 23.01], [4.77, 7.63, 22.92], [4.9, 6.65, 23.58], [-0.5, 5.5, 23.55], [-0.09, 3.93, 24.12], [3.92, 9.84, 24.37], [-3.6, 8.78, 36.41], [-2.87, 10.87, 35.16], [-3.59, 8.78, 33.91], [-4.32, 6.69, 32.6], [-3.59, 8.78, 31.32], [-2.87, 10.87, 30.03], [-3.58, 8.79, 28.72], [-2.87, 10.85, 27.22], [-3.58, 8.67, 26.24], [-6.5, 7.38, 36.41], [1.48, 2.5, 35.16], [-6.49, 7.38, 33.91], [0.03, 12.26, 32.6], [-6.49, 7.38, 31.32], [1.48, 2.51, 30.03], [-6.51, 7.37, 28.74], [1.47, 2.47, 27.5], [-6.52, 7.35, 26.24], [5.11, 5.99, 36.41], [5.83, 8.08, 35.16], [5.11, 5.99, 33.91], [-2.87, 10.87, 32.6], [5.11, 5.99, 31.32], [5.83, 8.08, 30.02], [5.08, 5.97, 28.71], [5.82, 8.11, 27.43], [5.16, 6.04, 26.18], [-2.15, 5.99, 36.41], [-1.42, 8.08, 35.16], [-2.14, 5.99, 33.91], [-2.87, 3.9, 32.6], [-2.14, 5.99, 31.32], [-1.41, 8.08, 30.03], [-2.13, 6.01, 28.76], [-1.4, 8.07, 27.49], [-2.16, 5.98, 26.28], [2.21, 11.56, 36.41], [-4.32, 6.69, 35.16], [2.21, 11.56, 33.91], [1.48, 9.47, 32.6], [2.21, 11.56, 31.32], [-4.33, 6.69, 30.04], [2.2, 11.55, 28.77], [-4.35, 6.66, 27.5], [2.1, 11.54, 26.21], [-0.7, 10.17, 36.41], [0.03, 12.26, 35.16], [-0.69, 10.17, 33.91], [-1.42, 8.08, 32.6], [-0.69, 10.17, 31.32], [0.02, 12.26, 30.04], [-0.69, 10.17, 28.73], [0.01, 12.25, 27.5], [-0.5, 10.12, 26.17], [-0.7, 3.2, 36.41], [0.03, 5.29, 35.16], [-0.69, 3.2, 33.91], [5.84, 8.08, 32.6], [-0.69, 3.2, 31.32], [0.05, 5.28, 30.03], [-0.69, 3.21, 28.74], [0.05, 5.3, 27.49], [-0.78, 3.26, 26.21], [3.66, 8.78, 36.41], [-2.87, 3.9, 35.16], [3.66, 8.78, 33.91], [2.93, 6.69, 32.6], [3.66, 8.78, 31.32], [-2.87, 3.89, 30.04], [3.68, 8.76, 28.7], [-2.87, 3.95, 27.56], [3.77, 9.05, 26.01], [0.76, 7.38, 36.41], [1.48, 9.47, 35.16], [0.76, 7.38, 33.91], [0.03, 5.29, 32.6], [0.76, 7.38, 31.32], [1.5, 9.47, 30.04], [0.78, 7.38, 28.74], [1.53, 9.46, 27.49], [0.76, 7.41, 26.27], [2.21, 4.6, 36.41], [2.93, 6.69, 35.16], [2.21, 4.59, 33.91], [1.48, 2.5, 32.6], [2.21, 4.6, 31.32], [2.94, 6.68, 30.0], [2.24, 4.6, 28.66], [2.95, 6.69, 27.37], [2.1, 4.43, 26.0]], "relaxed_positions_A": [[1.68, 9.65, 6.79], [0.19, 9.3, 7.28], [-0.53, 7.8, 7.21], [-0.29, 6.6, 7.24], [-4.99, 5.42, 7.27], [2.4, 10.76, 7.8], [-0.75, 10.46, 8.08], [1.68, 10.71, 9.42], [0.0, 11.07, 9.54], [-0.27, 12.73, 9.72], [2.2, 6.93, 10.02], [2.19, 8.1, 10.31], [2.42, 9.76, 10.65], [-0.75, 10.16, 10.8], [1.68, 10.14, 12.16], [0.01, 9.78, 12.31], [-0.27, 8.16, 12.7], [-0.24, 6.97, 12.84], [-5.11, 5.77, 12.98], [2.42, 11.12, 13.36], [-0.74, 10.77, 13.52], [1.68, 10.77, 14.88], [0.01, 11.12, 15.03], [-0.27, 12.74, 15.42], [2.18, 6.97, 15.56], [2.14, 8.16, 15.7], [2.42, 9.78, 16.09], [-0.74, 10.14, 16.24], [1.68, 10.14, 17.6], [0.01, 9.78, 17.76], [-0.27, 8.16, 18.14], [-0.24, 6.97, 18.28], [-5.11, 5.77, 18.42], [2.42, 11.12, 18.81], [-0.74, 10.77, 18.96], [1.67, 10.77, 20.31], [-0.02, 11.07, 20.5], [-0.33, 12.67, 20.97], [2.19, 6.94, 20.96], [2.2, 8.14, 20.98], [2.42, 9.75, 21.46], [-0.76, 10.05, 21.68], [1.65, 10.09, 22.97], [0.04, 9.54, 23.12], [-0.03, 7.84, 23.2], [-0.23, 6.66, 23.38], [-4.35, 5.65, 23.37], [2.61, 11.04, 24.07], [-0.76, 10.21, 24.46], [-3.15, 9.65, 6.79], [-4.64, 9.3, 7.28], [-5.37, 7.8, 7.21], [-5.12, 6.6, 7.24], [4.68, 5.42, 7.27], [-2.44, 10.76, 7.8], [1.66, 3.5, 8.08], [-3.16, 10.71, 9.42], [2.42, 4.1, 9.54], [2.15, 5.76, 9.72], [-2.63, 6.93, 10.02], [-2.65, 8.1, 10.31], [-2.41, 9.76, 10.65], [1.67, 3.19, 10.8], [-3.15, 10.14, 12.16], [2.42, 2.82, 12.31], [-5.11, 8.16, 12.7], [-5.08, 6.97, 12.84], [4.56, 5.77, 12.98], [-2.41, 11.12, 13.36], [1.68, 3.8, 13.52], [-3.15, 10.77, 14.88], [2.42, 4.15, 15.03], [2.14, 5.77, 15.42], [-2.66, 6.97, 15.56], [-2.69, 8.16, 15.7], [-2.41, 9.78, 16.09], [1.68, 3.17, 16.24], [-3.15, 10.14, 17.6], [2.42, 2.82, 17.76], [-5.11, 8.16, 18.14], [-5.08, 6.97, 18.28], [4.56, 5.77, 18.42], [-2.41, 11.12, 18.81], [1.68, 3.8, 18.96], [-3.15, 10.76, 20.34], [2.42, 4.13, 20.49], [2.13, 5.74, 20.94], [-2.67, 6.97, 21.01], [-2.76, 8.15, 21.23], [-2.44, 9.78, 21.58], [1.69, 3.1, 21.67], [-3.19, 10.17, 23.11], [2.41, 2.74, 23.21], [-5.01, 8.0, 23.44], [-4.67, 6.82, 23.41], [5.1, 5.68, 24.32], [-2.39, 10.81, 24.53], [1.62, 3.73, 24.39], [-0.73, 2.68, 6.79], [-2.22, 2.33, 7.28], [4.3, 7.8, 7.21], [4.55, 6.6, 7.24], [-0.15, 5.42, 7.27], [-0.02, 3.79, 7.8], [-3.17, 3.5, 8.08], [-0.74, 3.74, 9.42], [-2.42, 4.1, 9.54], [-2.69, 5.76, 9.72], [7.04, 6.93, 10.02], [-0.23, 1.13, 10.31], [0.0, 2.79, 10.65], [-3.16, 3.19, 10.8], [-0.74, 3.17, 12.16], [-2.41, 2.82, 12.31], [4.56, 8.16, 12.7], [4.59, 6.97, 12.84], [-0.27, 5.77, 12.98], [0.01, 4.15, 13.36], [-3.15, 3.8, 13.52], [-0.74, 3.8, 14.88], [-2.41, 4.15, 15.03], [-2.69, 5.77, 15.42], [7.01, 6.97, 15.56], [-0.27, 1.2, 15.7], [0.01, 2.82, 16.09], [-3.15, 3.17, 16.24], [-0.74, 3.17, 17.6], [-2.41, 2.82, 17.76], [4.56, 8.16, 18.14], [4.59, 6.97, 18.28], [-0.27, 5.77, 18.42], [0.01, 4.15, 18.81], [-3.15, 3.8, 18.96], [-0.72, 3.78, 20.33], [-2.39, 4.15, 20.48], [-2.64, 5.78, 20.79], [7.05, 6.9, 20.88], [-0.14, 1.13, 20.78], [0.04, 2.69, 21.42], [-3.16, 3.13, 21.65], [-0.74, 2.81, 22.96], [-2.41, 2.42, 23.03], [4.71, 7.64, 22.93], [4.91, 6.65, 23.56], [-0.46, 5.48, 23.52], [-0.11, 3.92, 24.14], [3.94, 9.88, 24.39], [-3.59, 8.76, 36.48], [-2.86, 10.85, 35.22], [-3.58, 8.75, 33.97], [-4.31, 6.66, 32.66], [-3.58, 8.76, 31.38], [-2.86, 10.84, 30.1], [-3.57, 8.79, 28.72], [-2.88, 10.81, 27.08], [-3.53, 8.56, 26.23], [-6.49, 7.36, 36.48], [1.49, 2.48, 35.22], [-6.48, 7.36, 33.97], [0.04, 12.24, 32.66], [-6.48, 7.36, 31.38], [1.49, 2.49, 30.07], [-6.5, 7.34, 28.78], [1.44, 2.44, 27.52], [-6.58, 7.3, 26.26], [5.12, 5.97, 36.48], [5.85, 8.06, 35.22], [5.12, 5.97, 33.97], [-2.86, 10.85, 32.66], [5.12, 5.97, 31.38], [5.84, 8.07, 30.07], [5.1, 5.96, 28.75], [5.79, 8.12, 27.39], [5.18, 6.04, 26.2], [-2.13, 5.97, 36.48], [-1.41, 8.06, 35.22], [-2.13, 5.97, 33.97], [-2.86, 3.88, 32.66], [-2.13, 5.97, 31.38], [-1.4, 8.06, 30.09], [-2.12, 6.01, 28.81], [-1.37, 8.06, 27.53], [-2.15, 6.01, 26.32], [2.22, 11.54, 36.48], [-4.31, 6.66, 35.22], [2.22, 11.54, 33.97], [1.49, 9.45, 32.66], [2.22, 11.54, 31.38], [-4.31, 6.67, 30.09], [2.2, 11.54, 28.8], [-4.36, 6.64, 27.52], [2.03, 11.56, 26.22], [-0.68, 10.15, 36.48], [0.04, 12.24, 35.22], [-0.68, 10.15, 33.97], [-1.41, 8.06, 32.66], [-0.68, 10.15, 31.38], [0.03, 12.24, 30.1], [-0.67, 10.14, 28.78], [0.0, 12.22, 27.54], [-0.51, 10.11, 26.18], [-0.68, 3.18, 36.48], [0.04, 5.27, 35.22], [-0.68, 3.18, 33.97], [5.85, 8.06, 32.66], [-0.68, 3.18, 31.38], [0.07, 5.27, 30.08], [-0.69, 3.21, 28.78], [0.1, 5.29, 27.48], [-0.8, 3.3, 26.25], [3.67, 8.76, 36.48], [-2.86, 3.88, 35.22], [3.67, 8.75, 33.97], [2.95, 6.66, 32.66], [3.67, 8.76, 31.38], [-2.86, 3.87, 30.1], [3.68, 8.74, 28.74], [-2.87, 3.97, 27.57], [3.79, 9.1, 26.03], [0.77, 7.36, 36.48], [1.49, 9.45, 35.22], [0.77, 7.36, 33.97], [0.04, 5.27, 32.66], [0.77, 7.36, 31.38], [1.51, 9.45, 30.09], [0.82, 7.35, 28.77], [1.55, 9.45, 27.48], [0.85, 7.38, 26.28], [2.22, 4.57, 36.48], [2.94, 6.66, 35.22], [2.22, 4.57, 33.97], [1.49, 2.48, 32.66], [2.22, 4.57, 31.38], [2.95, 6.66, 30.06], [2.24, 4.58, 28.71], [2.98, 6.64, 27.48], [2.11, 4.34, 26.02]], "largest_force_eV_per_A": 0.075}, "run_times": ["structure search with the learned potential PET-MAD and D3 (237 atoms): 1,054 s on 16 vCPUs (AMD EPYC).", "r²SCAN+rVV10 potentials and edges of a bulk crystal in our DFT code (14 atoms): 5 s on 16 vCPUs (AMD EPYC).", "HSE06 band edges of a bulk crystal in our DFT code (14 atoms): 16 s on 16 vCPUs (AMD EPYC).", "r²SCAN+rVV10 relaxation of a slab in our DFT code, 3 runs (90 to 237 atoms): 61 to 377 s each on 16 vCPUs (AMD EPYC).", "r²SCAN+rVV10 single point of a slab in our DFT code (237 atoms): 141 s on 60 vCPUs (AMD EPYC).", "r²SCAN+rVV10 single point of a slab in our DFT code, 2 runs (90 to 147 atoms): 33 to 82 s each on 16 vCPUs (AMD EPYC)."]}